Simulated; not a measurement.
{"property": "cleavage with guests", "host": "CoSi2", "host_structure": "fluorite-type", "plane": "(1 1 1)", "guest": "Mo on Co sites", "coverage": "2.05 per nm², which is 1 in 4 of the plane's own cells", "series": ["The cleavage of fluorite-type CoSi2 on (1 1 1), with guests on Co sites, 1 in 4 cells", "The cleavage of fluorite-type CoSi2 on (1 1 1), with Mo on Co sites"], "definition": "The guests lie in an ordered sheet at the cut. The work of separation is the energy to part the crystal at a cut, per unit area, and so is the sum of the two new faces' energies. The rigid one moves the two sides apart with no atom relaxed, and the traction is its slope with the opening. The relaxed work's change for each guest is the guest's energy on the new face less that in the crystal, which is the segregation energy in Rice and Wang's theory of embrittlement. A negative one weakens the crystal. The number of guests is fixed, as in a fast fracture, and every cell is neutral. The relaxed work takes them from their lowest form in the crystal to their lowest on a face, and the rigid one parts the crystal as it has relaxed around them. The rigid values are those of one cut. The cut one layer further along, or one that leaves the guests on the other half, can be weaker. Other defects of the same atoms in the crystal, such as an interstitial guest beside a vacancy, weren't searched, and may be lower. The z axis is the plane's normal, so a slab's upper face is (1 1 1).", "method": "r²SCAN in VASP 6.6.1 (a patched build), on 48 sites that are 12.3 Å thick, in a cell of 7.51 × 7.51 Å at 60°, with about 12.5 Å of vacuum once they're apart. The learned potential PET-MAD ranked the plane's cuts, of which r²SCAN's lowest was taken, and searched the clean faces for a reconstruction in this cell. It then relaxed the guest from the faces' outermost Co sites, and from each sort of Co site in the crystal, in 22 relaxations. r²SCAN relaxed the lowest forms, and every value and structure here is DFT's. In the crystal the plane's lattice was held, and the cell's lean and height relaxed on the coarser mesh, so the traction at no opening isn't quite zero. The search held that lean, so it may have missed a lower form that needs a slide. Moments were tried with the guest in the crystal and on a face. In the guest's relaxations, the host's own atoms were given moments only on a face whose clean form has some. Proposed forms in which a layer peels off were left out, since in a metastable crystal they begin another phase. So were clean faces on which the search's heat or hard shakes had put an atom on another element's site, or sunk one metal below another, which takes diffusion. The slab's middle, with 16 of its atoms, was held as in the crystal. The rest was relaxed on 12 k-points, and the energy is on 36 k-points, with Methfessel–Paxton smearing of 0.2 eV and, where its faces differ, a dipole correction. A relaxation had that only if the slab has a gap and its two vacuum levels differ by over 1 eV. The closed cell has the same points in the plane, and its cut was opened by lengthening its third vector, with fewer points along that as it opens, which can move the curve's tail by up to 3% of the work. All values are from plane waves to 600 eV and the PAW datasets Co_sv_GW, Si and Mo_sv_GW. Stresses were corrected for the basis's Pulay stress. Moments, parallel on each face, were tried on any d elements among the atoms that lose bonds. A magnetic state is given if it's over 4 meV lower, so where moments are just setting in, a traction can be too high by a few per cent of the peak. PBEsol, RPBE and r²SCAN+rVV10 repeated the key energies, and the traction at r²SCAN's peak, as single points on its structures, strained to their own lattices, but for r²SCAN+rVV10, which is on r²SCAN's. The other functionals had the starting moments of r²SCAN's magnetic states, and tried no others. Bader's charges are from critic2. Neighbours are listed out to 2.81 Å, or to 1.22 times the nearest one's distance if that is more, and gaps are those on the k-mesh. There is no spin–orbit coupling, zero-point motion or temperature.", "known_errors": "Values of this sort haven't been checked against measurements. In a few tests, a finer k-mesh, a thicker slab or single points in a second code, our DFT code, moved a guest's change in the relaxed work by about 0.01 eV, or under 1% of its cell's work. A harder search of 9 random cases moved none by over 0.01 eV. Those forms are included, but a face, or a guest on a site, may have a lower one too. The changes in the rigid work and the traction depend far more on the guest's form, and on how it lies to the cut: with N in AlN, two equally low forms give the first as 0.0 and −1.0 eV. ", "agreement_on_that_change": "The methods agree on the sign. They span 0.19 eV, or 24% of their mean size.", "change_in_the_rigid_work_eV_per_guest": {"r2SCAN": -0.39, "PBEsol": -0.29, "RPBE": -0.23, "r2SCAN+rVV10": -0.37}, "change_in_the_peak_traction_percent": {"r2SCAN": -5.8, "PBEsol": -3.9, "RPBE": -3.6, "r2SCAN+rVV10": -5.8}, "agreement_on_the_traction's_change": "The methods agree on the sign. They span 2.2 percentage points, or 46% of their mean size.", "relaxed_work_of_separation_J_per_m2": {"with_guests": {"r2SCAN": 3.07, "PBEsol": 3.17, "RPBE": 2.41, "r2SCAN+rVV10": 3.56}, "clean": {"r2SCAN": 3.36, "PBEsol": 3.42, "RPBE": 2.63, "r2SCAN+rVV10": 3.84}}, "peak_traction_GPa": {"with_guests": {"r2SCAN": 29.0, "PBEsol": 28.0, "RPBE": 24.3, "r2SCAN+rVV10": 30.0}, "clean": {"r2SCAN": 30.7, "PBEsol": 29.2, "RPBE": 25.2, "r2SCAN+rVV10": 31.8}}, "cut": {"bonds_broken_in_the_cell": "8 Co–Si of 2.30 Å, 12 Si–Si of 2.66 Å", "outermost_atoms": "4 Si on both faces", "gap_between_its_atomic_planes_ang": 1.53}, "perfect_crystal_r2SCAN": {"space_group": "Fm-3m (225)", "conventional_cell_to_which_the_indices_refer": {"a_ang": 5.313}, "atoms": [{"element": "Si", "neighbours_ang": "4 Co at 2.300, 6 Si at 2.656", "bader_charge_e": 0.61}, {"element": "Co", "neighbours_ang": "8 Si at 2.300", "bader_charge_e": -1.22}]}, "guest_in_the_crystal_r2SCAN": {"distance_from_the_cut's_middle_ang": 1.23, "neighbours_ang": "1 Si at 2.403, 1 Si at 2.419, 1 Si at 2.448, 2 Si at 2.532, 1 Si at 2.556, 1 Si at 2.575, 1 Si at 2.654", "bader_charge_e": -0.08, "expansion_along_the_normal_ang": 0.11, "slide_of_the_two_halves_past_each_other_ang": 0.25, "starts_on_the_coarser_mesh": [{"start": "one of the search's", "energy_eV": 0.83, "distance_from_the_cut's_middle_ang": 1.62, "neighbours_ang": "6 Si at 2.473, 2 Si at 2.492"}, {"start": "one of the search's", "ended": "as the one given"}], "structure": {"cell_ang": [[7.513, 0.0, 0.0], [3.757, 6.507, 0.0], [-4.003, -2.111, 12.381]], "atoms_ang": ["Si -0.276 0.100 1.128", "Co 1.688 1.131 1.417", "Si -2.000 -1.107 2.381", "Si 1.747 1.126 3.825", "Co 3.608 2.226 4.593", "Si -0.101 0.025 5.403", "Si 3.633 2.210 6.917", "Co 5.478 3.356 7.709", "Si 1.801 1.026 8.474", "Si 5.383 3.467 9.989", "Si 3.616 2.189 11.583", "Si 1.834 3.350 0.745", "Co 3.734 4.415 1.410", "Si -0.156 2.211 2.406", "Si 3.669 4.381 3.821", "Co 5.538 5.472 4.592", "Si 1.751 3.270 5.445", "Si 5.555 5.488 6.898", "Co 7.465 6.546 7.688", "Si 3.574 4.371 8.481", "Si 7.606 6.598 9.935", "Co 9.399 7.874 10.771", "Si 5.238 5.319 11.780", "Si 3.618 -0.010 0.816", "Co 5.390 1.105 1.713", "Si 1.829 -1.054 2.318", "Si 5.510 1.113 3.970", "Co 7.398 2.201 4.660", "Si 3.657 0.038 5.390", "Si 7.361 2.210 6.945", "Co 9.240 3.222 7.762", "Si 5.561 1.189 8.449", "Si 9.292 3.004 9.994", "Co 10.894 4.360 10.846", "Si 7.628 1.945 11.540", "Si 5.628 3.180 0.822", "Co 7.446 4.326 1.525", "Si 3.558 2.250 2.312", "Si 7.406 4.361 3.879", "Co 9.302 5.419 4.643", "Si 5.507 3.303 5.398", "Si 9.291 5.400 6.937", "Co 11.156 6.526 7.703", "Si 7.382 4.384 8.512", "Si 11.175 6.511 9.976", "Co 13.189 7.310 10.840", "Si 9.376 5.821 11.581", "Mo 7.494 4.360 11.163"]}}, "guest_on_a_face_r2SCAN": {"face": "upper", "height_over_the_host's_outermost_atom_ang": -0.52, "neighbours_ang": "3 Si at 2.512, 3 Si at 2.524, 1 Si at 2.563", "bader_charge_e": 0.19, "work_function_eV": {"upper_face": 4.91, "lower_face": 5.21}, "starts_on_the_coarser_mesh": [{"start": "one of the search's", "ended": "as the one given"}], "structure": {"cell_ang": [[7.513, 0.0, 0.0], [3.757, 6.507, 0.0], [0.0, 0.0, 23.2]], "atoms_ang": ["Si 0.000 -0.001 6.371", "Co 1.879 1.083 7.025", "Si -1.878 -1.085 7.787", "Si 1.879 1.083 9.323", "Co 3.757 2.168 10.084", "Si 0.000 -0.001 10.851", "Si 3.757 2.168 12.385", "Co 5.635 3.252 13.151", "Si 1.891 1.025 13.892", "Si 5.442 3.452 15.408", "Si 3.757 2.168 16.833", "Si 1.878 3.254 6.377", "Co 3.756 4.336 7.025", "Si 0.001 2.167 7.787", "Si 3.756 4.337 9.323", "Co 5.635 5.421 10.084", "Si 1.879 3.252 10.851", "Si 5.635 5.421 12.385", "Co 7.514 6.506 13.151", "Si 3.700 4.355 13.892", "Si 7.783 6.573 15.408", "Co 9.593 7.912 16.213", "Si 5.233 5.249 17.070", "Si 3.756 -0.002 6.377", "Co 5.635 1.084 7.025", "Si 1.878 -1.086 7.787", "Si 5.636 1.084 9.323", "Co 7.514 2.168 10.084", "Si 3.757 -0.001 10.851", "Si 7.514 2.168 12.385", "Co 9.392 3.252 13.151", "Si 5.679 1.124 13.892", "Si 9.316 2.986 15.408", "Co 10.891 4.350 16.213", "Si 7.864 1.906 17.070", "Si 5.637 3.252 6.377", "Co 7.514 4.337 7.027", "Si 3.757 2.168 7.783", "Si 7.514 4.337 9.323", "Co 9.392 5.421 10.084", "Si 5.635 3.252 10.851", "Si 9.392 5.421 12.385", "Co 11.270 6.506 13.151", "Si 7.514 4.337 13.983", "Si 11.270 6.506 15.444", "Co 13.327 7.255 16.213", "Si 9.444 5.856 17.070", "Mo 7.514 4.337 16.546"]}}, "clean_slab_r2SCAN": {"work_function_eV": 5.18, "largest_move_from_the_crystal's_sites_ang": 0.13}, "rigid_opening_with_guests_r2SCAN": {"columns": ["opening_ang", "energy_J_per_m2", "traction_GPa"], "rows": ["0 | 0.0 | 0.05", "0.25 | 0.379 | 25.3", "0.45 | 0.935 | 29.0", "0.65 | 1.489 | 26.1", "0.9 | 2.06 | 19.8", "1.4 | 2.758 | 8.99", "2.2 | 3.151 | 2.8", "apart | 3.356 | –"]}, "rigid_opening_clean_r2SCAN": {"columns": ["opening_ang", "energy_J_per_m2", "traction_GPa"], "rows": ["0 | 0.0 | 0.26", "0.25 | 0.413 | 27.4", "0.45 | 1.008 | 30.7", "0.65 | 1.592 | 27.8", "0.9 | 2.206 | 21.7", "1.4 | 2.965 | 8.74", "2.2 | 3.303 | 2.13", "apart | 3.483 | –"]}, "run_times": ["r²SCAN relaxation of the crystal, in VASP (3 atoms): 308 s on 16 vCPUs (AMD EPYC).", "a search of cuts and their faces on the learned potential PET-MAD (12 atoms): 137 s on 16 vCPUs (AMD EPYC).", "r²SCAN relaxation of a slab, in VASP (12 atoms): 351 s on 16 vCPUs (AMD EPYC).", "r²SCAN trial of moments, in VASP (12 atoms): 298 s on 16 vCPUs (AMD EPYC).", "r²SCAN relaxation of a slab, from a shake, in VASP (12 atoms): 1,042 s on 16 vCPUs (AMD EPYC).", "a search of faces in a wider cell on the learned potential PET-MAD (48 atoms): 254 s on 16 vCPUs (Intel Xeon).", "r²SCAN relaxation of a slab, in VASP, 2 runs (48 atoms): 538 to 2,015 s each on 32 vCPUs (AMD EPYC, Intel Xeon).", "r²SCAN trial of moments, in VASP, 3 runs (48 atoms): 1,519 to 1,739 s each on 32 vCPUs (AMD EPYC).", "r²SCAN relaxation of a slab, from a shake, in VASP (48 atoms): 2,928 s on 32 vCPUs (AMD EPYC).", "a search of a guest's sites on the learned potential PET-MAD (48 atoms): 149 s on 16 vCPUs (AMD EPYC).", "r²SCAN single point of the closed cell, in VASP, 3 runs (48 atoms): 535 to 2,448 s each on 32 vCPUs (AMD EPYC, Intel Xeon).", "r²SCAN single point of a slab, in VASP, 4 runs (48 atoms): 1,134 to 8,095 s each on 32 vCPUs (AMD EPYC, Intel Xeon).", "r²SCAN single point of a partly opened cut, in VASP, 12 runs (48 atoms): 600 to 3,489 s each on 32 vCPUs (AMD EPYC, Intel Xeon).", "PBEsol relaxation of the crystal, in VASP (3 atoms): 21 s on 16 vCPUs (AMD EPYC).", "PBEsol single point of the closed cell, in VASP, 2 runs (48 atoms): 426 to 1,970 s each on 32 vCPUs (AMD EPYC, Intel Xeon).", "PBEsol single point of a slab, in VASP, 4 runs (48 atoms): 635 to 1,506 s each on 32 vCPUs (AMD EPYC, Intel Xeon).", "PBEsol single point of a partly opened cut, in VASP, 2 runs (48 atoms): 433 to 2,407 s each on 32 vCPUs (AMD EPYC).", "RPBE relaxation of the crystal, in VASP (3 atoms): 29 s on 16 vCPUs (AMD EPYC).", "RPBE single point of the closed cell, in VASP, 2 runs (48 atoms): 679 to 2,688 s each on 32 vCPUs (AMD EPYC).", "RPBE single point of a slab, in VASP, 4 runs (48 atoms): 578 to 1,699 s each on 32 vCPUs (AMD EPYC, Intel Xeon).", "RPBE single point of a partly opened cut, in VASP, 2 runs (48 atoms): 501 to 2,754 s each on 32 vCPUs (AMD EPYC, Intel Xeon).", "r²SCAN+rVV10 single point of the closed cell, in VASP, 2 runs (48 atoms): 1,139 to 6,026 s each on 32 vCPUs (AMD EPYC).", "r²SCAN+rVV10 single point of a slab, in VASP, 4 runs (48 atoms): 1,374 to 3,317 s each on 32 vCPUs (AMD EPYC, Intel Xeon).", "r²SCAN+rVV10 single point of a partly opened cut, in VASP, 2 runs (48 atoms): 1,111 to 4,051 s each on 32 vCPUs (AMD EPYC, Intel Xeon).", "r²SCAN relaxation of the crystal with its guest, in VASP, 2 runs (48 atoms): 1,512 to 4,425 s each on 32 vCPUs (AMD EPYC, Intel Xeon)."]}